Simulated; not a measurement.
{"title": "Ordered monolayers of R–SO₃H (R = phenyl) on bare rutile SnO₂(110)", "method": "Plane-wave PAW DFT in VASP 6.6.1, at 0 K with no vibrations. rev-vdW-DF2 relaxed the structures, and r²SCAN+rVV10, optB88-vdW and BEEF-vdW are single points on those. The three vdW-DFs use VASP's recommended PAW datasets at 500 eV, and r²SCAN+rVV10 harder ones at 600 eV. The single points have real-space projectors, a dipole correction and on a metal a finer mesh of k-points than the relaxations. Smearing is Gaussian, of 0.15 eV on a metal and otherwise 0.03, and energies are extrapolated to none. At each density, rigid molecules with extended chains were packed from random starts, the learned potential PET-MAD-S with D3 relaxed and varied the best of those, and DFT relaxed the lowest few. The free molecule is the lowest of up to four conformers, with its chain extended. A second search on the potential began from the lowest arrangements of the heads and their protons that it had found with ethyl tails.", "known_errors": "This kind of calculation missed our marks against measured monolayers, each of which was compared at its measured density, or else at the one with the lowest energy per molecule. For 33 layers the change of work function was off by 0.5 to 0.6 eV (69 to 87%, by the functional), mostly too negative, which is about as poor as guessing one value. Only 8 of those were measured from a clean face, and there rev-vdW-DF2 was off by 0.4 eV (56%). The tilts of 22 were off by 23° (109%), mostly too large. The thicknesses of 13 were off by 18%, and the densities of 18 by 19%, both mostly too small. The energies are unchecked. A second, harder search of 55 random layers found a packing over 0.1 eV lower for 3 of them, by up to 0.3 eV (16%). It moved their changes of work function, which depend strongly on the packing, by about 0.14 eV (12%) on average, and by up to 1.6 eV. Finer k-points moved 16 layers' energies by at most 0.02 eV (0.3% on average). The layer is a perfect crystal with at most three molecules in its cell, on a flat face. So small a cell can space the heads unevenly, which overstates a layer's crowding. A real layer has disordered chains, domains and pinholes, and may rebuild the face, as thiolates do on Cu, Ag and Au by binding adatoms. The search started from the stated form of the head, with acidic protons free to move, so another form may be lower. No barrier to forming the layer, or to its falling apart, was calculated. The energies leave out the entropy that a gas loses on binding, and any solvent, so they don't by themselves say which density forms. ", "face": {"name": "bare rutile SnO₂(110)", "made": "The slab was cut from the bulk crystal, with 4 trilayers, of which the lowest 2 are held. Its back is bare and relaxed. It keeps the lattice constants of r²SCAN+rVV10, and was relaxed again in each layer's own cell.", "caveat": "Binding on this face changes with the number of layers. On the bare slab, split water is bound about 0.1 eV (6%) more weakly than with five or six."}, "molecule": {"formula": "C₆H₆O₃S", "smiles": "OS(=O)(=O)c1ccccc1", "R": "phenyl"}, "equation": "R–SO₃H → RSO₃* + H*", "notation": "* marks what is on the face, and a negative energy is downhill from the clean face and the gas. The H* is on one of the face's anions. A tilt is from the face's normal, and the thickness runs from the clean face's highest atom to each molecule's highest, both other than H, and is averaged over the cell's molecules. The change of work function is that of the vacuum level over the face, against that under the slab. It leaves out band bending.", "layers": [{"molecules_per_nm²": 4.66, "area_per_molecule_Å²": 21.5, "molecules_in_the_cell": 2, "k_points": "3×3", "energy_of_the_equation_per_molecule_eV": {"rev-vdW-DF2": -2.2, "r²SCAN+rVV10": -2.55, "optB88-vdW": -2.48, "BEEF-vdW": -1.72}, "energy_per_area_in_rev-vdW-DF2_eV_per_nm²": -10.3, "change_of_work_function_eV": {"rev-vdW-DF2": -2.01, "r²SCAN+rVV10": -2.05, "optB88-vdW": -2.01, "BEEF-vdW": -1.91}, "tilt_of_each_tail_degrees": [13, 8], "thickness_Å": 6.4, "each_molecule's_bonds_to_the_face_Å": ["O–Sn 2.15, O–Sn 2.18", "none"], "packings_relaxed_with_the_potential": 466, "DFT's_other_packings_above_it_eV_per_molecule": [0.03, 0.03], "notes_on_the_results": {"doubts": ["Not every molecule has a bond to the face, going by distances."]}}, {"molecules_per_nm²": 3.11, "area_per_molecule_Å²": 32.2, "molecules_in_the_cell": 2, "k_points": "2×3", "energy_of_the_equation_per_molecule_eV": {"rev-vdW-DF2": -2.87, "r²SCAN+rVV10": -3.29, "optB88-vdW": -3.15, "BEEF-vdW": -2.46}, "energy_per_area_in_rev-vdW-DF2_eV_per_nm²": -8.9, "change_of_work_function_eV": {"rev-vdW-DF2": -1.6, "r²SCAN+rVV10": -1.64, "optB88-vdW": -1.61, "BEEF-vdW": -1.53}, "tilt_of_each_tail_degrees": [53, 41], "thickness_Å": 4.9, "each_molecule's_bonds_to_the_face_Å": ["O–Sn 2.11", "O–Sn 2.14, O–Sn 2.22"], "packings_relaxed_with_the_potential": 473, "DFT's_other_packings_above_it_eV_per_molecule": [0.03, 0.04]}, {"molecules_per_nm²": 2.33, "area_per_molecule_Å²": 42.9, "molecules_in_the_cell": 1, "k_points": "3×3", "energy_of_the_equation_per_molecule_eV": {"rev-vdW-DF2": -3.16, "r²SCAN+rVV10": -3.66, "optB88-vdW": -3.44, "BEEF-vdW": -2.78}, "energy_per_area_in_rev-vdW-DF2_eV_per_nm²": -7.4, "change_of_work_function_eV": {"rev-vdW-DF2": -1.42, "r²SCAN+rVV10": -1.46, "optB88-vdW": -1.42, "BEEF-vdW": -1.38}, "tilt_of_each_tail_degrees": [60], "thickness_Å": 3.8, "each_molecule's_bonds_to_the_face_Å": ["O–Sn 2.18, O–Sn 2.20"], "packings_relaxed_with_the_potential": 212, "DFT's_other_packings_above_it_eV_per_molecule": [0.01, 0.05]}], "between_the_densities": {"molecules_per_nm²_with_the_lowest_energy_per_molecule": {"rev-vdW-DF2": 2.33, "r²SCAN+rVV10": 2.33, "optB88-vdW": 2.33, "BEEF-vdW": 2.33}, "one_density_is_within_0.05_eV_of_the_lowest_in_every_method": true, "energy_of_each_added_molecule_eV": {"from 2.33 to 3.11 per nm²": {"rev-vdW-DF2": -2.0, "r²SCAN+rVV10": -2.2, "optB88-vdW": -2.3, "BEEF-vdW": -1.5}, "from 3.11 to 4.66 per nm²": {"rev-vdW-DF2": -0.9, "r²SCAN+rVV10": -1.1, "optB88-vdW": -1.1, "BEEF-vdW": -0.2}}, "note": "An added molecule's energy is a small difference between two layers, which magnifies their errors several times."}, "structure_of_one_layer": {"molecules_per_nm²": 3.11, "cell_Å": [[-9.087, 1.833, 0.0], [1.224, -7.332, 0.0], [0.0, 0.0, 36.0]], "atoms_Å": ["O -4.55 0.92 1.00 held", "Sn -2.62 -1.83 2.57 held", "Sn -2.01 -5.50 2.16 held", "O -2.03 0.10 2.29 held", "O -3.22 -3.77 2.29 held", "O -4.55 0.92 3.62 held", "O -2.62 -1.83 4.56 held", "Sn -4.55 0.92 5.63 held", "Sn -3.93 -2.75 5.90 held", "O -2.76 -4.42 5.74 held", "O -1.26 -6.58 5.75 held", "O -2.62 -1.83 7.17 held", "O -4.55 0.92 7.77", "Sn -2.63 -1.83 9.26", "Sn -2.02 -5.50 9.10", "O -2.06 0.15 9.21", "O -3.19 -3.81 9.18", "O -4.54 0.92 10.47", "O -0.01 0.06 11.32", "Sn -4.57 0.96 12.57", "Sn -3.99 -2.76 12.72", "O -2.74 -4.40 12.61", "O -1.28 -6.53 12.69", "O -2.56 -1.86 13.96", "O -0.70 -4.58 1.00 held", "Sn -0.00 -0.00 2.57 held", "Sn 0.61 -3.67 2.16 held", "O -7.27 -3.56 2.29 held", "O -0.60 -1.94 2.29 held", "O -0.70 -4.58 3.62 held", "O -0.00 0.00 4.56 held", "Sn -0.70 -4.58 5.63 held", "Sn -1.31 -0.92 5.90 held", "O -0.14 -2.59 5.74 held", "O -7.72 -2.91 5.75 held", "O -0.00 -0.00 7.17 held", "O -0.71 -4.58 7.77", "Sn -0.00 0.01 9.26", "Sn 0.61 -3.66 9.08", "O -7.31 -3.51 9.16", "O -0.57 -1.98 9.22", "O -0.71 -4.58 10.44", "O -5.24 -3.65 11.28", "Sn -0.70 -4.55 12.51", "Sn -1.34 -0.90 12.57", "O -0.14 -2.56 12.47", "O -7.76 -2.91 12.48", "O -0.05 -0.01 13.97", "O -7.17 -0.92 1.00 held", "Sn -5.24 -3.67 2.57 held", "Sn -5.86 -0.00 2.16 held", "O -4.65 -1.73 2.29 held", "O -5.84 -5.60 2.29 held", "O -7.17 -0.92 3.62 held", "O -5.24 -3.67 4.56 held", "Sn -7.17 -0.92 5.63 held", "Sn -6.56 -4.58 5.90 held", "O -6.61 1.08 5.74 held", "O -5.10 -1.08 5.75 held", "O -5.24 -3.67 7.17 held", "O -7.17 -0.90 7.77", "Sn -5.25 -3.66 9.25", "Sn -5.85 0.01 9.10", "O -4.68 -1.67 9.16", "O -5.81 -5.65 9.19", "O -7.15 -0.93 10.42", "O -2.69 -1.82 11.33", "Sn -7.16 -0.94 12.48", "Sn -6.52 -4.56 12.67", "O -6.64 1.04 12.55", "O -5.11 -1.03 12.65", "O -5.28 -3.65 13.96", "O -2.93 -0.06 15.80", "S -4.25 0.57 15.98", "O -4.79 1.10 14.66", "O -5.24 -0.26 16.64", "C -4.02 2.02 16.96", "C -4.76 3.18 16.69", "C -4.63 4.28 17.54", "C -3.76 4.21 18.64", "C -3.04 3.05 18.90", "C -3.17 1.94 18.07", "H -5.44 3.22 15.83", "H -5.20 5.18 17.34", "H -3.65 5.08 19.29", "H -2.36 3.00 19.76", "H -2.61 1.02 18.26", "O 1.73 -2.97 14.60", "S 0.50 -3.30 15.41", "O -0.14 -2.07 15.87", "O -0.42 -4.25 14.69", "C 1.10 -4.23 16.79", "C 1.64 -3.54 17.87", "C 2.18 -4.28 18.92", "C 2.17 -5.68 18.88", "C 1.61 -6.35 17.79", "C 1.06 -5.62 16.73", "H 1.67 -2.45 17.88", "H 2.62 -3.77 19.77", "H 2.60 -6.25 19.70", "H 1.58 -7.44 17.75", "H 0.59 -6.13 15.89", "H 0.19 -0.61 14.72", "H -2.79 -1.27 14.76"]}, "run_times": ["rev-vdW-DF2 relaxation of a molecule in VASP, with the learned potential PET-MAD-S choosing the steps (16 atoms): 421 s on 32 vCPUs (Intel Xeon).", "single points of a molecule in VASP, in rev-vdW-DF2, optB88-vdW, BEEF-vdW (16 atoms): 269 s on 32 vCPUs (AMD EPYC).", "single points of a molecule in VASP, in r²SCAN+rVV10 (16 atoms): 225 s on 32 vCPUs (AMD EPYC).", "search over packings with the learned potential PET-MAD-S and D3, 12 runs (72 to 104 atoms): 389 to 1,416 s each on 32 vCPUs (AMD EPYC, Intel Xeon).", "rev-vdW-DF2 relaxation in VASP, with the learned potential PET-MAD-S choosing the steps, 12 runs (64 to 104 atoms): 458 to 1,983 s each on 32 vCPUs (AMD EPYC, Intel Xeon).", "rev-vdW-DF2 relaxation in VASP, with the learned potential PET-MAD-S choosing the steps, 4 runs (48 atoms): 499 to 765 s each on 16 vCPUs (AMD EPYC, Intel Xeon).", "single points in VASP, in rev-vdW-DF2, optB88-vdW, BEEF-vdW, 4 runs (64 to 104 atoms): 552 to 1,504 s each on 32 vCPUs (AMD EPYC, Intel Xeon).", "single points in VASP, in r²SCAN+rVV10, 6 runs (48 to 104 atoms): 1,129 to 3,078 s each on 32 vCPUs (AMD EPYC, Intel Xeon).", "single points in VASP, in rev-vdW-DF2, with spin, 3 runs (64 to 104 atoms): 482 to 992 s each on 32 vCPUs (AMD EPYC).", "single points in VASP, in rev-vdW-DF2, optB88-vdW, BEEF-vdW, 2 runs (48 atoms): 1,096 to 1,299 s each on 16 vCPUs (AMD EPYC, Intel Xeon).", "search over packings with the learned potential PET-MAD-S and D3, 6 runs (60 to 64 atoms): 226 to 383 s each on 16 vCPUs (AMD EPYC, Intel Xeon)."]}